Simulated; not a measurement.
{"subject": "Segregation of Pt to the Σ5 (210)[001] symmetric tilt boundary of Ir (fcc)", "series": ["Guests at the Σ5 (210)[001] symmetric tilt boundary of Ir (fcc), in which the guest changes", "Pt at the grain boundaries of Ir (fcc), in which the boundary changes", "Pt at the Σ5 (210)[001] symmetric tilt boundary of fcc metals, in which the host changes"], "method": "Plane-wave PAW r²SCAN, at a cutoff of 570 eV, with no spin–orbit coupling, zero-point energy or entropy. The periodic cell has 150 sites and one guest for every 0.83 nm² of the boundary, 8.6 Å from its images. Its size is fixed, and its second boundary, whose atoms are held, is 13.3 Å away. The learned potential PET-MAD proposed forms at the boundary from 24 starts. r²SCAN relaxed 6 of those forms, mostly the likeliest to be lowest. The perfect crystal, in a cell of 108 sites, was searched likewise. The starts had the guest both on sites and in holes, and an atom that it replaces goes to the perfect crystal. The boundary has more symmetry than the whole cell, so some of the forms that were relaxed may be near copies. Only the lowest of any that match is listed. A guest beside a vacancy wasn't tried, and a large one may lie lower there. Relaxations ran to 0.015 eV/Å, looser than the program's default, on 5 k-points with a Gaussian smearing of 0.25 eV. Each energy is a single point on 25 k-points, at a smearing of 0.15 eV, with a search for lower electronic states, extrapolated to no smearing. In those the program solves a few k-points and interpolates to the rest, which isn't its default, and the search's trials take a coarser mesh. The other cells' meshes are about as dense. The other methods are such single points on r²SCAN's lowest structures, scaled to their own volume of Ir: PBEsol (330 eV, lengths × 0.9959) and RPBE (330 eV, lengths × 1.011). Neighbours are an element's atoms up to 1.25 times as far as its nearest. A segregation energy is a form's energy less that of the guest's lowest form in the perfect crystal, so a negative one means that the boundary binds it. Whether the guest would dissolve or precipitate isn't tested.", "known_errors": "In our tests on 14 cases in metals, twice the area moved the lowest segregation energy by 0.04 eV on average (6% of the mean size, and at most 0.20 eV), and the change in the work of separation by 0.05 eV on average (5% of the mean size, and at most 0.39 eV). Harder searches on other potentials found a form over 0.05 eV lower, in the bulk or at the boundary, in none of 40 random cases, and on the faces in 1 of 40.", "lab_check": "This sort missed its lab check, of segregation energies in metals. Differences between guests' enthalpies in one metal were off by 0.43 eV, or 139% of their measured size. The median of three of our higher-energy boundaries stood for a polycrystal. Ours is the lowest site's energy at 0 K, while a measurement is made hot, and averages over many sites.", "clean_boundary": {"method": "r²SCAN", "crystal": "fcc", "sigma": 5, "disorientation_deg": 36.87, "energy_J_m2": 1.634, "excess_volume_A": 0.4, "work_of_separation_J_m2": 5.07, "roomiest_hole_radius_A": 2.25, "roomiest_hole_radius_in_the_bulk_A": 1.92, "repeat_in_coincidence_cells": 1, "found_by": "A search of 5,099 trials on interatomic potentials, ranked by the learned PET-MAD, varied the grains' slide, the boundary's number of atoms and its repeat, at the crystal's composition. r²SCAN relaxed the lowest candidates, and this is the lowest of those that ended soundly, or the simplest that ties with it."}, "in_the_perfect_crystal": [{"form": "in place of Ir", "r²SCAN": {"site_without_the_guest": {"neighbours": "12 Ir at a mean 2.72 Å", "Voronoi_volume_A3": 14.2}, "guest_to_neighbours_A": {"Ir": [2.74, 2.74, 2.74, 2.74, 2.74, 2.74, 2.74, 2.74, 2.74, 2.74, 2.74, 2.74]}, "guest_Voronoi_volume_A3": 14.5, "largest_move_of_the_host_A": 0.02, "guest_Bader_charge_e": -0.17}}], "at_the_boundary": [{"form": "in place of Ir, on the plane (the roomiest site)", "r²SCAN": {"site_without_the_guest": {"neighbours": "12 Ir at a mean 2.85 Å", "Voronoi_volume_A3": 16.9}, "guest_to_neighbours_A": {"Ir": [2.83, 2.83, 2.83, 2.83, 2.84, 2.85, 2.86, 2.86, 2.87, 2.87, 2.95, 2.95]}, "guest_Voronoi_volume_A3": 17.2, "largest_move_of_the_host_A": 0.03, "guest_Bader_charge_e": -0.18, "segregation_energy_eV": -0.5}}, {"form": "in place of Ir, 1.8 Å from the plane", "r²SCAN": {"site_without_the_guest": {"neighbours": "11 Ir at a mean 2.74 Å", "Voronoi_volume_A3": 15.5}, "guest_to_neighbours_A": {"Ir": [2.66, 2.71, 2.71, 2.76, 2.77, 2.77, 2.81, 2.81, 2.82, 2.82, 2.84]}, "guest_Voronoi_volume_A3": 16.1, "largest_move_of_the_host_A": 0.07, "guest_Bader_charge_e": -0.17, "segregation_energy_eV": -0.22}}, {"form": "in place of Ir, 3.7 Å from the plane (the tightest site)", "r²SCAN": {"site_without_the_guest": {"neighbours": "12 Ir at a mean 2.72 Å", "Voronoi_volume_A3": 14.2}, "guest_to_neighbours_A": {"Ir": [2.65, 2.71, 2.71, 2.72, 2.72, 2.73, 2.73, 2.74, 2.77, 2.77, 2.79, 2.79]}, "guest_Voronoi_volume_A3": 14.5, "largest_move_of_the_host_A": 0.03, "guest_Bader_charge_e": -0.18, "segregation_energy_eV": -0.06}}, {"form": "in place of Ir, 2.8 Å from the plane", "r²SCAN": {"site_without_the_guest": {"neighbours": "12 Ir at a mean 2.73 Å", "Voronoi_volume_A3": 14.3}, "guest_to_neighbours_A": {"Ir": [2.65, 2.65, 2.71, 2.72, 2.72, 2.75, 2.75, 2.75, 2.76, 2.77, 2.77, 3.0]}, "guest_Voronoi_volume_A3": 14.6, "largest_move_of_the_host_A": 0.06, "guest_Bader_charge_e": -0.15, "segregation_energy_eV": -0.01}}], "lowest_form": {"segregation_energy_eV": {"r²SCAN": -0.5, "PBEsol": -0.47, "RPBE": -0.48}, "agreement": "The methods agree on the sign. In r²SCAN, PBEsol and RPBE the boundary binds the guest. They span 0.03 eV, or 6% of the largest."}, "cohesion": {"method": "The cell is parted at the weakest cut that was found for the clean boundary (others may be as weak) by 13 Å of vacuum, with a dipole correction, and relaxed. The change in the work of separation is the guest's energy on the faces less that in its lowest form at the boundary (Rice and Wang's measure), so a positive one strengthens it and a negative one embrittles it. This is ideal brittle parting, with no plasticity, and it matters only as far as the guest gathers there. r²SCAN relaxed 2 of the potential's forms on the faces. Some places that would also draw an added Ir atom out of the perfect crystal aren't counted for an added guest.", "lab_check": "This sort passed its lab check, of the sign of a guest's effect on cohesion in metals. Most of those measurements are loose, and the size of the change is unchecked.", "doubts": ["Some of these results are doubtful; see the notes after them."], "with_the_guest_in_its_lowest_form_on_or_just_under_either_face": {"form": "in place of Ir, in the outermost plane of a face", "r²SCAN": {"site_without_the_guest": {"neighbours": "6 Ir at a mean 2.63 Å"}, "guest_to_neighbours_A": {"Ir": [2.65, 2.65, 2.66, 2.72, 2.72, 2.77]}, "largest_move_of_the_host_A": 0.04, "guest_Bader_charge_e": -0.19, "change_in_work_function_eV": 0.03, "segregation_energy_eV": -1.0}, "change_in_work_of_separation_eV_per_guest": {"r²SCAN": -0.5, "PBEsol": -0.53, "RPBE": -0.5}, "at_this_coverage": {"r²SCAN": {"J_m2": -0.1, "percent_of_the_clean_work": -1.9}}, "agreement": "The methods agree on the sign. In r²SCAN, PBEsol and RPBE it lowers the work of separation of the boundary. They span 0.03 eV, or 6% of the largest."}, "with_the_guest_left_where_that_cut_finds_it": "the same form", "notes_on_the_results": {"doubts": ["So its faces are metastable, and the value of a guest that disturbs them is unsure by up to about 0.5 eV."]}}, "structure": {"about": "The lowest form at the boundary, relaxed in r²SCAN, in Å, from the guest outwards. The boundary is normal to z.", "cell": [[9.612, 4.299, 0.0], [0.0, 8.598, 0.0], [0.0, 0.0, 26.601]], "atoms": "Pt 0.00 0.00 0.00; Ir 1.94 -0.80 -1.90; Ir -1.94 -0.80 -1.90; Ir -1.94 -0.82 1.90; Ir 1.94 -0.82 1.90; Ir 0.00 -2.57 -1.20; Ir 0.00 -2.59 1.20; Ir -1.93 1.73 1.20; Ir 1.93 1.73 1.20; Ir 1.93 1.75 -1.20; Ir -1.93 1.75 -1.20; Ir 0.00 0.92 2.80; Ir 0.00 0.94 -2.80; Ir 3.85 -0.01 0.00; Ir -3.85 -0.01 0.00; Ir 0.00 3.48 1.87; Ir 0.00 3.50 -1.87; Ir 0.00 -1.63 -3.67; Ir 0.00 -1.65 3.67; Ir 1.92 4.29 0.00; Ir -1.92 -4.30 0.00; Ir 3.85 -2.55 -1.20; Ir -3.85 -2.55 -1.20; Ir 1.92 -3.38 -2.78; Ir -1.92 -3.38 -2.78; Ir -3.85 -2.57 1.20; Ir 3.85 -2.57 1.20; Ir -1.92 -3.39 2.78; Ir 1.92 -3.39 2.78; Ir -3.85 0.91 2.78; Ir 3.85 0.91 2.78; Ir 3.85 0.92 -2.78; Ir -3.85 0.92 -2.78; Ir 1.92 0.07 -4.49; Ir -1.92 0.07 -4.49; Ir -1.92 0.05 4.49; Ir 1.92 0.05 4.49; Ir -1.92 2.65 3.68; Ir 1.92 2.65 3.68; Ir 1.92 2.67 -3.68; Ir -1.92 2.67 -3.68; Ir 3.84 3.48 1.87; Ir 3.84 3.50 -1.87; Ir 3.84 -1.63 -3.68; Ir -3.84 -1.63 -3.68; Ir -3.84 -1.65 3.67; Ir 3.84 -1.65 3.67; Ir 0.00 1.77 5.36; Ir 0.00 1.79 -5.36; Ir 0.00 -4.23 -4.49; Ir 0.00 -4.25 4.49; Ir -1.92 -2.51 -5.36; Ir 1.92 -2.51 -5.36; Ir -1.92 -2.53 5.36; Ir 1.92 -2.53 5.36; Ir 0.00 -0.79 -6.26; Ir 0.00 -0.81 6.26; Ir -3.84 -5.10 -1.87; Ir -3.84 -5.11 1.87; Ir -3.85 1.77 5.36; Ir 3.85 1.77 5.36; Ir 3.85 1.79 -5.36; Ir -3.85 1.79 -5.36; Ir -3.85 -4.23 -4.49; Ir -3.84 -4.25 4.49; Ir 3.85 4.35 4.49; Ir 3.84 4.37 -4.49; Ir -1.92 0.90 7.04; Ir 1.92 0.90 7.04; Ir 1.92 0.92 -7.05; Ir -1.92 0.92 -7.05; Ir 3.84 -0.79 -6.26; Ir -3.85 -0.79 -6.26; Ir 3.84 -0.81 6.26; Ir -3.85 -0.81 6.26; Ir 1.92 3.49 6.26; Ir 1.92 3.51 -6.26; Ir 0.00 -3.38 -7.04; Ir 0.00 -3.40 7.04; Ir -1.92 -5.09 -6.26; Ir -1.92 -5.11 6.26; Ir 1.92 -1.67 -7.95; Ir -1.92 -1.67 -7.94; Ir 1.92 -1.69 7.95; Ir -1.92 -1.69 7.95; Ir 0.00 2.61 7.94; Ir 0.00 2.63 -7.94; Ir -3.85 -3.38 -7.04; Ir -3.84 -3.40 7.04; Ir 0.00 0.06 -8.82; Ir 0.00 0.04 8.82; Ir 3.84 2.61 7.95; Ir 3.84 2.63 -7.95; Ir 3.85 5.19 7.04; Ir 3.84 5.22 -7.04; Ir 3.84 0.06 -8.82; Ir -3.85 0.06 -8.82; Ir -3.84 0.04 8.82; Ir 3.85 0.04 8.82; Ir 0.00 -2.54 -9.63; Ir 0.00 -2.56 9.63; Ir 1.92 1.74 9.63; Ir -1.92 1.74 9.63; Ir -1.92 -4.24 -8.82; Ir 1.92 1.76 -9.63; Ir -1.92 1.76 -9.63; Ir -1.92 -4.26 8.82; Ir 1.92 4.34 8.82; Ir 1.92 4.36 -8.82; Ir -3.85 -5.96 -7.95; Ir -3.85 -5.99 7.95; Ir 3.84 -2.54 -9.63; Ir -3.85 -2.54 -9.63; Ir -3.84 -2.56 9.63; Ir 3.84 -2.56 9.63; Ir 1.92 -0.80 -10.52; Ir -1.92 -0.80 -10.52; Ir 1.92 -0.82 10.52; Ir -1.92 -0.82 10.52; Ir 0.00 3.48 10.52; Ir 0.00 3.50 -10.52; Ir 0.00 0.92 -11.43; Ir 0.00 0.90 11.43; Ir 3.84 3.48 10.52; Ir 3.84 3.50 -10.52; Ir 1.92 -3.38 -11.43; Ir -1.92 -3.38 -11.43; Ir 1.92 -3.40 11.43; Ir -1.92 -3.40 11.43; Ir 3.84 0.92 -11.43; Ir -3.85 0.92 -11.43; Ir 3.84 0.90 11.43; Ir -3.85 0.90 11.43; Ir 0.00 -1.62 -12.10; Ir 0.00 -1.65 12.10; Ir -3.85 -5.10 -10.52; Ir -3.85 -5.12 10.52; Ir 1.92 2.65 12.10; Ir -1.92 2.65 12.10; Ir 1.92 2.68 -12.10; Ir -1.92 2.68 -12.10; Ir 3.84 -1.62 -12.10; Ir -3.85 -1.62 -12.10; Ir 3.84 -1.65 12.10; Ir -3.85 -1.65 12.10; Ir 1.92 0.11 -13.29; Ir -1.92 0.11 -13.29; Ir 0.00 -4.19 -13.29; Ir -3.85 -4.19 -13.29; Ir 3.84 4.41 -13.29"}, "run_times": ["relaxations with the learned potential PET-MAD, which propose the guest's sites, 3 runs (108 to 150 atoms): 99 to 235 s each on 16 vCPUs (AMD EPYC, Intel Xeon).", "r²SCAN relaxation, 3 runs (108 to 109 atoms): 135 to 336 s each on 8 vCPUs (AMD EPYC, AMD EPYC 9755).", "r²SCAN single point, with a search for lower electronic states, in the DFT code, 8 runs (108 to 150 atoms): 302 to 2,195 s each on 16 vCPUs (AMD EPYC, Intel Xeon, Intel Xeon 6975P-C).", "r²SCAN single point, with a search for lower electronic states, in the DFT code, 5 runs (108 to 150 atoms): 46 to 140 s each on one H100.", "PBEsol stresses of the perfect crystal, for its lattice, in the DFT code (1 atoms): 5 s on 16 vCPUs (AMD EPYC).", "PBEsol single point, with a search for lower electronic states, in the DFT code, 2 runs (108 atoms): 139 to 207 s each on 8 vCPUs (AMD EPYC, AMD EPYC 9755).", "RPBE stresses of the perfect crystal, for its lattice, in the DFT code (1 atoms): 5 s on 16 vCPUs (AMD EPYC).", "RPBE single point, with a search for lower electronic states, in the DFT code, 2 runs (108 atoms): 145 to 215 s each on 8 vCPUs (AMD EPYC, Intel Xeon 6975P-C).", "r²SCAN relaxation (150 atoms): 18 s on one H200.", "r²SCAN relaxation, 8 runs (150 atoms): 218 to 446 s each on 16 vCPUs (AMD EPYC, Intel Xeon, Intel Xeon 6975P-C).", "PBEsol single point, with a search for lower electronic states, in the DFT code, 2 runs (150 atoms): 23 to 37 s each on one H100.", "PBEsol single point, with a search for lower electronic states, in the DFT code, 2 runs (150 atoms): 548 to 561 s each on 16 vCPUs (AMD EPYC).", "RPBE single point, with a search for lower electronic states, in the DFT code, 2 runs (150 atoms): 39 to 43 s each on one H100.", "RPBE single point, with a search for lower electronic states, in the DFT code, 2 runs (150 atoms): 440 to 690 s each on 16 vCPUs (AMD EPYC).", "r²SCAN relaxation, 4 runs (150 atoms): 18 to 20 s each on one H100."]}